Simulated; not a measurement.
{"formula": "Fr4H3F", "space_group": "Pm-3m", "property": "effective masses", "method": {"name": "r²SCAN+rVV10 without spin–orbit coupling or phonons, as the bare bands' conductivity masses, averaged over each edge's carriers at 300 K", "program": "The DFT code and BoltzTraP2 26.3.1", "known_error": "In our tests against HSE06 with spin–orbit coupling, r²SCAN's mean masses were 8% off for the electrons of 12 semiconductors and 13% off for the holes of nine, which were mostly too light."}, "notes": ["The distance to the next band is the least at one k-point, among the states within 0.1 eV of the edge.", "Spin–orbit coupling on its heavy atoms can change the masses markedly.", "The remaining notes are on the crystal's structure and ground state.", "Nearly all the compounds of Fr from which the hull is built are copies of like elements' compounds, so a missing competing phase is likelier than usual.", "The gap in r²SCAN+rVV10 is typically 20 to 30% too narrow, by our tests."], "values": {"electron_mass_mₑ": 0.38, "electron_density_of_states_mass_mₑ": 0.38, "effective_density_of_conduction_states_at_300_K_per_cm3": 5.8e+18, "conduction_bottom_at": "R", "distance_to_the_next_conduction_band_eV": 0.32, "hole_mass_mₑ": 0.59, "hole_density_of_states_mass_mₑ": 1.2, "effective_density_of_valence_states_at_300_K_per_cm3": 3.2e+19, "valence_top_at": "R", "distance_to_the_next_valence_band_eV": 0.0}, "structure": {"cell": {"a": 6.285}, "sites": [["Fr", "1a", 0, 0, 0], ["Fr", "3c", 0, 0.5, 0.5], ["H", "3d", 0.5, 0, 0], ["F", "1b", 0.5, 0.5, 0.5]], "relaxed_in": "r²SCAN+rVV10", "starting_structure": "a guess, made by putting other elements into another crystal's structure, with its cell estimated from like compounds, by learned potentials and a fit to DFT's volumes"}, "ground_state": {"method": "r²SCAN+rVV10", "program": "dft", "energy_above_hull_meV_per_atom": 5, "magnetic_order": "none"}, "notes_on_the_results": {"notes": ["Three bands meet at the valence top, to within 5 meV."]}, "run_times": {"this_property": ["r²SCAN+rVV10 single point with band energies, 4 runs (8 atoms, 54 k-points): from 10 s (bands at 11 k-points) to 29 s (bands at 38 k-points) on 4 vCPUs, summing to 78 s.", "r²SCAN+rVV10 single point with band energies, 2 runs (8 atoms, 54 k-points, bands at 320 k-points): 27 to 32 s each on 16 vCPUs (Intel Xeon).", "BoltzTraP2, band interpolation and Boltzmann transport (8 atoms, 7 bands, 75 irreducible k-points): 4 s on 4 vCPUs (AMD EPYC).", "Together these used 21 vCPU-minutes."]}}